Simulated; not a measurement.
{"series": "Adsorption of CO2 on hydroxylated (0001) faces of semiconductors", "what_changes": "the compound", "about": "These values are gathered from the members' own records, and the series may have further members that aren't given here. A pair of members is compared in the methods that have both. The methods disagree on it if two put it in opposite orders, each by more than any stated margin, and it's otherwise too close to tell if one is within that margin. Signs are counted likewise. A percentage is null where the mean size is within the margin. Agreement between methods doesn't show that they're right.", "quantities": [{"quantity": "adsorption energy, in eV", "methods_and_checks": ["Plane-wave PAW DFT, with one adsorbate in a periodic slab's cell. A learned potential proposed the poses, r²SCAN+rVV10 relaxed the best, and the other functionals took its lowest structure, which they relaxed again on metals and left as it was elsewhere, so another form may be lower in them. Each value is for the lowest structure found in which the adsorbate stays whole, counted from the clean slab and the free adsorbate, and is negative for binding. A member that reacted in every start, or in effect in its lowest structure, is missing. Reactions weren't searched for and no barrier was calculated, so a member with no remark on a lower product may be only metastable too. Members can also differ in their cell, as each one's coverage shows, and unlike surfaces in their slab's thickness and in how fully they're ended."], "members": [{"member": "4H-SiC(0001), with one OH on each top Si atom", "note": "1.0 per nm²; hydrogen-bonded; its class is unchecked against measurements", "r²SCAN+rVV10": -0.25, "rev-vdW-DF2": -0.18, "RPBE-D3": -0.19, "HSE06-D3": -0.21, "ωB97M-V": -0.25}, {"member": "GaN(0001), with OH on three in four of the top Ga atoms and H₂O on the rest", "note": "1.0 per nm²; hydrogen-bonded; counted from a metastable form of the clean slab; the search also met a lower product of a reaction, at -0.53 eV in r²SCAN+rVV10; its class is unchecked against measurements", "r²SCAN+rVV10": -0.31, "rev-vdW-DF2": -0.25, "RPBE-D3": -0.23, "HSE06-D3": -0.28, "ωB97M-V": -0.3}, {"member": "hydroxylated wurtzite ZnO(0001), with 5.6 bridging OH per nm²", "note": "0.9 per nm²; C bonded to the surface's O at 1.32 Å, hydrogen-bonded, with 4 Zn–O and 1 O–H bonds of the slab opened; its class is unchecked against measurements", "r²SCAN+rVV10": -1.61, "rev-vdW-DF2": -1.33, "RPBE-D3": -1.12, "HSE06-D3": -1.74, "ωB97M-V": -1.56}], "agreement": {"margin": 0.05, "all methods": {"on_each_member's_sign": {"agree": 3, "disagree": 0}, "on_each_pair's_order": {"agree": 2, "disagree": 0, "too_close_to_tell": 1}}, "rev-vdW-DF2 against r²SCAN+rVV10": {"on_each_member's_sign": {"agree": 3, "disagree": 0}, "on_each_pair's_order": {"agree": 3, "disagree": 0}, "mean_difference": 0.137, "mean_absolute_difference_as_percent_of_the_mean_size": 18.9, "mean_absolute_difference_in_changes_between_members_as_percent_of_their_mean_size": 16.2}, "RPBE-D3 against r²SCAN+rVV10": {"on_each_member's_sign": {"agree": 3, "disagree": 0}, "on_each_pair's_order": {"agree": 2, "disagree": 0, "too_close_to_tell": 1}, "mean_difference": 0.21, "mean_absolute_difference_as_percent_of_the_mean_size": 29.0, "mean_absolute_difference_in_changes_between_members_as_percent_of_their_mean_size": 31.6}, "HSE06-D3 against r²SCAN+rVV10": {"on_each_member's_sign": {"agree": 3, "disagree": 0}, "on_each_pair's_order": {"agree": 3, "disagree": 0}, "mean_difference": -0.02, "mean_absolute_difference_as_percent_of_the_mean_size": 9.2, "mean_absolute_difference_in_changes_between_members_as_percent_of_their_mean_size": 12.5}, "ωB97M-V against r²SCAN+rVV10": {"on_each_member's_sign": {"agree": 3, "disagree": 0}, "on_each_pair's_order": {"agree": 2, "disagree": 0, "too_close_to_tell": 1}, "mean_difference": 0.02, "mean_absolute_difference_as_percent_of_the_mean_size": 2.8, "mean_absolute_difference_in_changes_between_members_as_percent_of_their_mean_size": 3.7}}}]}